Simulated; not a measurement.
{"formula": "SrS3O10", "space_group": "P2_1/c", "property": "elastic stiffness", "method": {"name": "r²SCAN, from the stresses under strains of about 1% with the atoms relaxed, at 0 K", "program": "dft", "known_error": "In our tests of r²SCAN on semiconductors and insulators without moments, the bulk modulus was typically 6% from the measured one (167 crystals), and the shear modulus 4%, mostly too high (57)."}, "notes": ["The constants are the independent ones, in Voigt's notation, with x along a and y in the plane of a and b.", "The first three moduli are a polycrystal's, as Hill's means of Reuss's and Voigt's bounds, and they give the sound speeds and the Debye temperature. The hydrostatic bulk modulus is a single crystal's, in the limit of zero pressure. The minimum conductivity is Cahill's estimate of what vibrations alone would carry in the same solid fully disordered, at high temperature, and isn't the crystal's.", "An elastically stable crystal can still have unstable vibrations.", "The remaining notes are on the crystal's structure and ground state.", "The gap in r²SCAN is typically 20 to 30% too narrow, by our tests."], "values": {"bulk_modulus_GPa": 24.6, "shear_modulus_GPa": 14.4, "young_modulus_GPa": 36.2, "poisson_ratio": 0.26, "elastically_stable": true, "elastic_constants_GPa": {"C11": 46.0, "C12": 17.5, "C13": 6.4, "C22": 54.3, "C23": 18.8, "C33": 43.3, "C44": 18.9, "C55": 14.5, "C66": 8.8, "C15": -4.9, "C25": -0.6, "C35": -1.1, "C46": 1.7}, "density_g_per_cm3": 2.68, "hydrostatic_bulk_modulus_GPa": 23.8, "bulk_modulus_bounds_GPa": [23.8, 25.4], "shear_modulus_bounds_GPa": [13.6, 15.2], "universal_anisotropy_index": 0.63, "bulk_over_shear_modulus": 1.71, "young_moduli_along_x_y_z_GPa": [38.8, 41.2, 36.7], "linear_compressibilities_along_x_y_z_per_TPa": [17.5, 6.69, 17.8], "longitudinal_sound_speed_km_per_s": 4.04, "transverse_sound_speed_km_per_s": 2.32, "mean_sound_speed_km_per_s": 2.58, "debye_temperature_K": 309, "minimum_lattice_thermal_conductivity_W_per_m_K": 0.79}, "structure": {"cell": {"a": 8.759, "b": 9.324, "c": 13.391, "beta": 128.82}, "sites": [["Sr", "4e", 0.2273, 0.2236, 0.0245], ["S", "4e", 0.0505, 0.0783, 0.2128], ["S", "4e", 0.2967, 0.62, 0.1339], ["S", "4e", 0.3438, 0.6638, 0.4954], ["O", "4e", 0.0094, 0.5709, 0.6776], ["O", "4e", 0.104, 0.6619, 0.0854], ["O", "4e", 0.1057, 0.1607, 0.149], ["O", "4e", 0.1555, 0.109, 0.3459], ["O", "4e", 0.1776, 0.646, 0.3478], ["O", "4e", 0.3179, 0.5637, 0.5647], ["O", "4e", 0.3251, 0.0302, 0.6272], ["O", "4e", 0.3101, 0.679, 0.0168], ["O", "4e", 0.4555, 0.6924, 0.2481], ["O", "4e", 0.4772, 0.1623, 0.9865]], "relaxed_in": "r²SCAN", "starting_structure": "a guess, made by putting other elements into another crystal's structure, and relaxing or resizing it with learned potentials"}, "ground_state": {"method": "r²SCAN", "program": "dft", "energy_above_hull_meV_per_atom": 0, "magnetic_order": "none"}, "run_times": {"this_property": ["r²SCAN relaxation in a fixed cell for the elastic constants, 9 runs (56 atoms, 36 k-points): from 36 s (6 steps) to 1.8 min (9 steps) on 16 vCPUs, summing to 11 min."]}}